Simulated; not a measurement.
{"formula": "Rb3RuO5", "space_group": "P3_121", "property": "effective masses", "method": {"name": "r²SCAN without spin–orbit coupling or phonons, as the bare bands' conductivity masses, averaged over each edge's carriers at 300 K", "program": "The DFT code and BoltzTraP2 26.3.1"}, "notes": ["A carrier's mass is the harmonic mean over directions.", "The distance to the next band is the least at one k-point, among the states within 0.1 eV of the edge.", "The masses are averaged over magnetic domains.", "A density-of-states mass is that of one band with both spins which would hold as many carriers.", "The moments are held in their order, which a real crystal may have lost at 300 K. Another order, even of nearly the same energy, can halve or double a heavy mass.", "Values are capped at 50 mₑ. A heavier mass is only rough, and the interpolation's noise can make it far too light.", "Coordinates of k are in the reciprocal axes of the conventional cell.", "The remaining notes are on the crystal's structure and ground state.", "r²SCAN can choose the wrong magnetic order, or give one to a crystal that really has none."], "caution": "Some of these results are doubtful; see the notes after them.", "values": {"electron_mass_mₑ": 14, "electron_masses_by_direction_mₑ": {"in the ab plane": 9.3, "along c": "over 50"}, "electron_density_of_states_mass_mₑ": 13, "effective_density_of_conduction_states_at_300_K_per_cm3": 1.2e+21, "conduction_bottom_at": "near k = (0.23, 0.23, 0.5)", "distance_to_the_next_conduction_band_of_its_spin_eV": 0.0, "distance_to_the_conduction_bottom_of_the_other_spin_eV": 0.0, "hole_mass_mₑ": "over 50", "hole_masses_by_direction_mₑ": {"in the ab plane": 46, "along c": "over 50"}, "hole_density_of_states_mass_mₑ": 13, "effective_density_of_valence_states_at_300_K_per_cm3": 1.2e+21, "valence_top_at": "L", "distance_to_the_next_valence_band_of_its_spin_eV": 0.0, "distance_to_the_valence_top_of_the_other_spin_eV": 0.05}, "structure": {"cell": {"a": 6.299, "c": 15.083}, "sites": [["Rb", "3a", 0.2842, 0, "1/3"], ["Rb", "6c", 0.0823, 0.3661, 0.9163], ["Ru", "3b", 0.3798, 0, "5/6"], ["O", "3b", 0.6591, 0, "5/6"], ["O", "6c", 0.1559, 0.8492, 0.9192], ["O", "6c", 0.2189, 0.7128, 0.7672]], "relaxed_in": "r²SCAN", "starting_structure": "a guess, made by putting other elements into another crystal's structure, and relaxing or resizing it with learned potentials"}, "ground_state": {"method": "r²SCAN", "program": "dft", "energy_above_hull_meV_per_atom": 0, "magnetic_order": "ferrimagnetic", "kind_of_order_is_decided_in_this_method": false}, "notes_on_the_results": {"notes": ["The conduction band comes within 0.02 eV of its bottom at a point near k = (0.3, 0.15, 0.48) too.", "Electrons, whose edge lies at a point near k = (0.23, 0.23, 0.5): 9.28 mₑ in the ab plane and over 3900 along c, with a harmonic mean of 13.9. Their band comes within 0.02 eV of that edge at a point near k = (0.3, 0.15, 0.48), where the gap counts as direct. Their density-of-states mass, that of one band with both spins which would hold as many carriers as all their valleys do, is 13.1 mₑ. At the edge's own wavevector, the next band of its spin lies 0.37 eV higher. Among the states within 0.1 eV of the edge, that vertical distance falls to zero. The other spin's edge lies at about the same level.", "The valence band comes within 0.02 eV of its top at a point near k = (0.3, 0.15, 0.48) too.", "Holes, whose edge lies at L: 46.3 mₑ in the ab plane and 1100 along c, with a harmonic mean of 68. Their band comes within 0.02 eV of that edge at a point near k = (0.3, 0.15, 0.48), where the gap counts as direct. Their density-of-states mass, that of one band with both spins which would hold as many carriers as all their valleys do, is 12.9 mₑ. At the edge's own wavevector, the next band of its spin lies 0.14 eV lower. Among the states within 0.1 eV of the edge, that vertical distance falls to zero. The other spin's edge lies about 0.05 eV lower.", "HSE06 puts the conduction bottom at L, so the electrons' masses may differ from these.", "The gap of these bands, 0.33 eV, is well under HSE06's, 1.68, but HSE06 can overstate the gaps of such compounds, so either may be the nearer.", "The real crystal may be a metal, without these band edges.", "The remaining notes are on the crystal's structure and ground state.", "The magnetic order is undecided, since the lowest states are too close to rank with confidence.", "Without a U, the gap in r²SCAN of a compound with moments on an open d shell can be several times too narrow.", "The ground state leaves out spin–orbit coupling, which is strong on Ru, and can change or remove the moments, and with them the order and any gap."], "on_the_method": {"known_error": "We have no test on magnets or on bands as narrow as its electrons' and holes', whose masses depend strongly on the functional, and whose real carriers often hop as small polarons."}}, "run_times": {"this_property": ["r²SCAN single point with band energies, 5 runs (27 atoms, 72 k-points, spin-polarised): from 47 s (bands at 2 k-points) to 11 min (bands at 320 k-points) on 16 vCPUs (Intel Xeon), summing to 24 min.", "BoltzTraP2, band interpolation and Boltzmann transport (27 atoms, 9 bands, 283 irreducible k-points): 4 s on 4 vCPUs (AMD EPYC).", "Together these used 6.4 vCPU-hours."]}}